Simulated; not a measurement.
{"property": "segregation of a dopant, solute or vacancy to a planar fault", "host": "Ag", "host_structure": "fcc", "fault": "top of the slip by 1/6[1 1 -2] on (1 1 1)", "guest": "Pd on a site of Ag", "series": ["Guests on sites of Ag at the top of the slip by 1/6[1 1 -2] on (1 1 1) in fcc Ag"], "definition": "A segregation energy is that of the cell with the guest at a site, less that with it at the reference, 10.7 Å from the fault's middle. A negative one means that the fault binds the guest. The crystal has slipped by 0.52 of the vector, where its energy is highest, so a negative one lowers the barrier to slip.", "method": "r²SCAN, with plane waves and PAW, in a fixed periodic cell of 108 sites, in which the faults lie 21 Å apart and the guest 10.1 Å from its images. The learned potential PET-MAD, which knows no charge, relaxed 15 starts, with the guest or its neighbours pushed off each site. r²SCAN relaxed every atom, from each ideal site, keeping each start's symmetry, with each atomic plane's centre held sideways. The plane waves faded out smoothly about a cutoff of 420 eV, with Gaussian smearing of 0.2 eV, and energies are taken to zero width. It was relaxed on 4×4×1 k-points, and its energy is on 6×6×2. The DFT code's search for lower electronic states ran on each final structure, on the coarser mesh, and included magnetic ones. PBEsol and RPBE repeated the main sites as single points on r²SCAN's structures, at 360 and 360 eV. The structures were scaled by 0.988 for PBEsol and 1.026 for RPBE, which brings the pure host to that functional's own volume. There is no spin–orbit coupling, and no vibration or temperature. Neighbours are listed out to 3.54 Å, or to 1.22 times the nearest one's distance if that is more.", "known_errors": "These segregation energies haven't been checked against measurements. Wider or longer cells, or denser k-meshes, moved the energies of ten substitutional solutes in nonmagnetic elemental metals by 0.005 eV (5%) on average, and at most by 0.02. Larger cells weren't tried in compounds. A search with three times the starts and no symmetry changed one of 13 cases drawn at random, none of them an interstitial, by over 0.01 eV. That was Ni in TiN, by 0.06, which can leave its site in several directions. A metal's expansion is an estimate, corrected by the finer mesh's stress and a guessed stiffness, and can differ by 0.05 Å from its relaxed structure's.", "segregation_energy_on_the_site_nearest_the_fault's_middle_eV": {"r2SCAN": 0.032, "PBEsol": 0.04, "RPBE": 0.029}, "agreement": "The methods agree on the sign. They span 0.011, or 33% of their mean size.", "lowest_site_near_the_fault": {"height_ang": -5.96, "segregation_energy_eV": {"r2SCAN": -0.002, "PBEsol": 0.0, "RPBE": -0.001}}, "sites": [{"height_ang": -1.22, "segregation_energy_eV": {"r2SCAN": 0.032, "PBEsol": 0.04, "RPBE": 0.029}, "r2SCAN": {"without_the_guest": {"neighbours_ang": "2 Ag at 2.839, 9 Ag at 2.904, 1 Ag at 3.479, 1 Ag at 3.527", "bader_charge_e": 0.0}, "neighbours_ang": "2 Ag at 2.815, 5 Ag at 2.877, 4 Ag at 2.882, 1 Ag at 3.480, 1 Ag at 3.527", "move_off_the_site_ang": 0.01, "bader_charge_e": -0.24, "segregation_on_the_coarser_mesh_eV": 0.03}}, {"height_ang": -3.59, "segregation_energy_eV": {"r2SCAN": 0.004, "PBEsol": 0.008, "RPBE": 0.003}, "r2SCAN": {"without_the_guest": {"neighbours_ang": "12 Ag at 2.903", "bader_charge_e": 0.0}, "neighbours_ang": "7 Ag at 2.880, 5 Ag at 2.882", "move_off_the_site_ang": 0.0, "bader_charge_e": -0.24, "segregation_on_the_coarser_mesh_eV": 0.009}}, {"height_ang": -5.96, "segregation_energy_eV": {"r2SCAN": -0.002, "PBEsol": 0.0, "RPBE": -0.001}, "r2SCAN": {"without_the_guest": {"neighbours_ang": "12 Ag at 2.903", "bader_charge_e": 0.0}, "neighbours_ang": "12 Ag at 2.881", "move_off_the_site_ang": 0.0, "bader_charge_e": -0.24, "segregation_on_the_coarser_mesh_eV": 0.002}}, {"height_ang": -8.33, "segregation_energy_eV": {"r2SCAN": -0.001}, "r2SCAN": {"without_the_guest": {"neighbours_ang": "12 Ag at 2.903", "bader_charge_e": 0.0}, "neighbours_ang": "12 Ag at 2.881", "move_off_the_site_ang": 0.0, "bader_charge_e": -0.24, "segregation_on_the_coarser_mesh_eV": -0.001}}, {"height_ang": -10.7, "role": "the reference", "stands_at_eV": 0.0, "r2SCAN": {"without_the_guest": {"neighbours_ang": "12 Ag at 2.903", "bader_charge_e": 0.0}, "neighbours_ang": "12 Ag at 2.881", "move_off_the_site_ang": 0.0, "bader_charge_e": -0.24}}], "change_in_the_fault's_energy_for_each_percent_of_those_sites_mJ_per_m2": {"about": "It's an estimate for dilute guests spread at random, with no segregation. One part sums the energies on the 6 atomic planes of Ag nearest the fault, and is uncertain by about 0.7, from the reference alone. The other is from the fault's own stress, as each per cent changes the lattice by −0.058%, taken as alike along all axes.", "r2SCAN": 1.1, "its_parts": {"from_the_sites": 1.5, "from_the_lattice": -0.4}}, "relaxation_volume_at_the_reference_from_the_cell's_pressure_r2SCAN_ang3": -3.0, "clean_fault_r2SCAN": {"energy_mJ_per_m2": 103, "expansion_along_the_normal_ang": 0.07, "volume_for_each_site_ang3": 17.36}, "perfect_crystal_r2SCAN": {"space_group": "Fm-3m (225)", "unstrained_cell_to_which_the_indices_refer": {"a_ang": 4.105, "b_ang": 4.105, "c_ang": 4.105, "alpha": 90.0, "beta": 90.0, "gamma": 90.0}, "bulk_modulus_at_fixed_shape_and_sites_GPa": 103}, "structures_r2SCAN": {"about": "The atoms are those nearest the guest, in Å from it, with z along the fault's normal.", "cell_ang": [[8.708, -5.028, 0.0], [0.0, 10.055, 0.0], [0.755, 0.436, 21.407]], "at_a_height_of_-1.22_ang": ["Pd 0.000 0.000 0.000", "Ag 0.746 -1.230 2.420", "Ag -0.692 1.261 2.420", "Ag -1.441 -0.832 -2.345", "Ag 1.440 -0.832 -2.346", "Ag 0.000 1.663 -2.346", "Ag 1.438 2.494 0.009", "Ag 2.879 -0.001 0.009", "Ag -1.438 -2.495 0.009", "Ag -2.880 0.002 0.009", "Ag 1.441 -2.499 0.005", "Ag -1.443 2.497 0.005", "Ag -2.147 -1.240 2.443", "Ag 2.204 1.272 2.442", "Ag 2.905 1.677 -2.362", "Ag -0.001 -3.356 -2.362", "Ag -2.906 1.677 -2.362", "Ag -0.697 -3.753 2.443", "Ag -3.599 1.273 2.443", "Ag 3.656 -1.240 2.443", "Ag 0.754 3.786 2.443", "Ag -0.696 -0.402 4.809", "Ag 2.205 -3.751 2.440", "Ag -2.146 3.785 2.440", "Ag 1.451 0.838 -4.727", "Ag -0.001 -1.676 -4.727", "Ag -1.452 0.838 -4.727", "Ag -4.351 -0.836 -2.358", "Ag -2.900 -3.350 -2.358", "Ag 2.898 -3.351 -2.360"], "at_the_reference": ["Pd 0.000 0.000 0.000", "Ag 0.000 -1.663 2.350", "Ag 1.440 -0.831 -2.350", "Ag -1.440 0.831 2.350", "Ag 0.000 1.663 -2.350", "Ag 1.440 0.831 2.351", "Ag -1.440 -0.831 -2.351", "Ag 1.441 2.496 0.000", "Ag 2.882 0.000 0.000", "Ag -1.441 -2.496 0.000", "Ag 1.441 -2.496 0.000", "Ag -2.882 0.000 0.000", "Ag -1.441 2.496 0.000", "Ag 2.906 1.678 -2.368", "Ag -2.906 -1.678 2.368", "Ag 0.000 -3.356 -2.368", "Ag 2.906 -1.678 2.368", "Ag -2.906 1.678 -2.368", "Ag 0.000 3.356 2.368", "Ag 1.451 -0.838 4.733", "Ag 0.000 -1.676 -4.733", "Ag 0.000 1.676 4.733", "Ag -1.451 0.838 -4.733", "Ag 1.451 0.838 -4.733", "Ag -1.451 -0.838 4.733", "Ag 2.899 3.350 2.366", "Ag -4.351 -0.835 -2.366", "Ag 4.351 0.835 2.366", "Ag -2.899 -3.350 -2.366", "Ag 1.452 -4.185 2.366"]}, "run_times": ["r²SCAN relaxation of the perfect crystal, in the DFT code (1 atoms): 11 s on 8 vCPUs (AMD EPYC).", "r²SCAN single points of the perfect crystal, in the DFT code (9 atoms): 43 s on 8 vCPUs (AMD EPYC).", "r²SCAN relaxations and single points along a slip, in the DFT code, 2 runs (9 atoms): 97 to 761 s each on 16 vCPUs (AMD EPYC).", "a search of a guest's sites and forms on the learned potential PET-MAD (108 atoms): 61 s on 16 vCPUs (AMD EPYC).", "r²SCAN runs of the wide cell without a guest, in the DFT code, 2 runs (108 atoms): 108 to 490 s each on 16 vCPUs (AMD EPYC, AMD EPYC 9755).", "r²SCAN relaxation and single point of a guest at one site, in the DFT code, 5 runs (108 atoms): 1,072 to 2,006 s each on 16 vCPUs (AMD EPYC 9755, Intel Xeon 6975P-C).", "PBEsol search for the perfect crystal's volume, in the DFT code (1 atoms): 5 s on 8 vCPUs (AMD EPYC).", "PBEsol single points on r²SCAN's structures, in the DFT code, 4 runs (108 atoms): 556 to 803 s each on 16 vCPUs (Intel Xeon, Intel Xeon 6975P-C).", "RPBE search for the perfect crystal's volume, in the DFT code (1 atoms): 6 s on 8 vCPUs (AMD EPYC).", "RPBE single points on r²SCAN's structures, in the DFT code, 4 runs (108 atoms): 637 to 1,165 s each on 16 vCPUs (AMD EPYC 9755, Intel Xeon, Intel Xeon 6975P-C)."]}